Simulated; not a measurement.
{"property": "wetting of a surface by a metal: the energies of its first pseudomorphic layers", "metal": "Ta", "substrate": "bare TaC(100)", "series": ["Whole layers on bare TaC(100), by the metal", "Whole layers of Ta, by the substrate"], "slab": "The slab was cut from the bulk crystal, with 8 atomic layers. The lowest 2 are held at the bulk's places. Its cell has 16 atoms. ", "method": "Plane-wave PAW DFT, with a dipole correction, a 15×15 k-mesh and 0.15 eV of Gaussian smearing, from which the energies are extrapolated to none. r²SCAN+rVV10 (cutoff 450 eV) chose the structures. PBEsol (420 eV), rev-vdW-DF2 (420 eV) and RPBE (420 eV) relaxed those again wherever they give a value, with no wider search. All are on r²SCAN+rVV10's lattice. In the DFT code each final energy had a search for lower electronic states with collinear spins, which doesn't try every magnetic order. There is no spin–orbit, zero-point or thermal term, and no vibrations were calculated. The free atom is in each method's lowest state, which needn't be the real atom's.", "search": "Each layer has one atom in the face's smallest cell. It was relaxed from several symmetric places on each of the lowest stacks so far. Each method then relaxed the best again from a shifted start with no symmetry, while the other places may be saddles. The face's smallest cell allows nothing with a longer period, such as a slightly denser or looser layer, a dislocation, a ripple, or an alloy or antiferromagnetic order within a layer, any of which could lie lower. The clean face is unreconstructed too, which favours wetting where the real one reconstructs.", "definitions": "A layer's energy is the best stack's with it less the best without it, for each atom, over the unstrained bulk metal. If the first is negative, a whole layer is lower than large islands on this bare surface, so the metal wets it in equilibrium. If it's positive, this pseudomorphic layer alone doesn't wet.", "known_errors": "This method missed our own mark against measurements. In r²SCAN+rVV10 the first layer's sign gave the observed growth in 29 of 35 pairs, and wrongly said 'wets' in 1 and 'does not wet' in 5, while guessing that metals alone are wetted gets 29. Most of the latter misses are cobalt's. Real growth needn't be in equilibrium, and no nitride or carbide was among those pairs. On twelve of their own faces, metals' layers, which should be zero, were within 0.04 eV of it (about 1% of their cohesive energies). The smallest cell can hold a layer that isn't stable. ", "layers'_energies_over_the_bulk_metal_eV": {"layer 1": {"r²SCAN+rVV10": 0.82, "PBEsol": 0.78, "rev-vdW-DF2": 0.74, "RPBE": 0.79}, "layer 2": {"r²SCAN+rVV10": 0.03, "PBEsol": 0.0, "rev-vdW-DF2": 0.01, "RPBE": 0.06}, "layer 3": {"r²SCAN+rVV10": -0.28, "PBEsol": -0.29, "rev-vdW-DF2": -0.24, "RPBE": -0.16}}, "agreement_on_the_sign": {"layer 1": "all 4 methods agree", "layer 2": "too close to tell, as a value is within 0.04 eV of zero", "layer 3": "all 4 methods agree"}, "first_layer's_change_of_the_surface_energy_J_per_m2": {"r²SCAN+rVV10": 1.32, "PBEsol": 1.26, "rev-vdW-DF2": 1.19, "RPBE": 1.27}, "first_layer's_binding_against_free_atoms_eV": {"r²SCAN+rVV10": 7.49, "PBEsol": 8.15, "rev-vdW-DF2": 7.52, "RPBE": 6.69}, "free_atom's_unpaired_electrons": {"r²SCAN+rVV10": 3.0, "PBEsol": 3.0, "rev-vdW-DF2": 3.0, "RPBE": 3.0}, "bulk_metal_cohesive_energy_eV": {"r²SCAN+rVV10": 8.31, "PBEsol": 8.93, "rev-vdW-DF2": 8.26, "RPBE": 7.48}, "in_r²SCAN+rVV10": {"surface_cell_ang": [[2.62, -1.747], [1.747, 2.62]], "bulk_metal": "bcc, with a = 3.294 Å", "principal_strains_of_the_layers_percent": {"against its own bcc (100)": [-4.4, -4.4]}, "clean_slab": {"work_function_eV": 3.68}, "with 1 layer": {"neighbours_beneath_from_the_first_layer_up": ["1 C at 2.06 Å, and straight above C at a depth of 2.06 Å"], "top_layer's_other_places_over_this_one_eV": {"1 C at 2.32 Å and 1 C at 2.35 Å": 1.02, "1 Ta at 2.77 Å, and straight above Ta at a depth of 2.77 Å": 2.94}, "bader_charges_from_the_first_layer_up_e": [0.37], "Hirshfeld_moments_from_the_first_layer_up_muB": [0.0], "top_layer's_d_band_centre_within_-10_to_8_eV_of_the_Fermi_level_eV": 0.93, "work_function_eV": 4.44, "atoms_ang": ["Ta 0.000 0.000 2.000", "C 2.184 0.437 2.000", "C 0.000 0.000 4.227", "Ta 2.184 0.437 4.227", "Ta 0.000 0.000 6.438", "C 2.184 0.437 6.457", "C 0.000 0.000 8.650", "Ta 2.184 0.437 8.710", "Ta 0.000 0.000 10.888", "C 2.184 0.437 10.906", "C 0.000 0.000 13.131", "Ta 2.184 0.437 13.092", "Ta 0.000 0.000 15.381", "C 2.184 0.437 15.341", "Ta 2.184 0.437 17.508", "C 0.000 0.000 17.582", "Ta 0.000 0.000 19.646"]}, "with 2 layers": {"neighbours_beneath_from_the_first_layer_up": ["1 C at 2.15 Å, and straight above C at a depth of 2.15 Å", "4 Ta at 2.74 Å, and straight above Ta at a depth of 3.76 Å"], "bader_charges_from_the_first_layer_up_e": [0.42, -0.12], "Hirshfeld_moments_from_the_first_layer_up_muB": [0.0, 0.0], "top_layer's_d_band_centre_within_-10_to_8_eV_of_the_Fermi_level_eV": 0.92, "work_function_eV": 4.4, "atoms_ang": ["Ta 0.000 0.000 2.000", "C 2.184 0.437 2.000", "C 0.000 0.000 4.227", "Ta 2.184 0.437 4.227", "Ta 0.000 0.000 6.439", "C 2.184 0.437 6.458", "C 0.000 0.000 8.648", "Ta 2.184 0.437 8.715", "Ta 0.000 0.000 10.886", "C 2.184 0.437 10.910", "C 0.000 0.000 13.134", "Ta 2.184 0.437 13.094", "Ta 0.000 0.000 15.399", "C 2.184 0.437 15.351", "Ta 2.184 0.437 17.547", "C 0.000 0.000 17.550", "Ta 0.000 0.000 19.704", "Ta 2.184 0.437 21.307"]}, "with 3 layers": {"neighbours_beneath_from_the_first_layer_up": ["1 C at 2.15 Å, and straight above C at a depth of 2.15 Å", "4 Ta at 2.78 Å, and straight above Ta at a depth of 3.82 Å", "4 Ta at 2.72 Å, and straight above Ta at a depth of 3.23 Å"], "bader_charges_from_the_first_layer_up_e": [0.42, -0.02, -0.07], "Hirshfeld_moments_from_the_first_layer_up_muB": [0.0, 0.0, 0.0], "top_layer's_d_band_centre_within_-10_to_8_eV_of_the_Fermi_level_eV": 0.78, "work_function_eV": 4.09, "atoms_ang": ["Ta 0.000 0.000 2.000", "C 2.184 0.437 2.000", "C 0.000 0.000 4.227", "Ta 2.184 0.437 4.227", "Ta 0.000 0.000 6.440", "C 2.184 0.437 6.458", "C 0.000 0.000 8.649", "Ta 2.184 0.437 8.716", "Ta 0.000 0.000 10.885", "C 2.184 0.437 10.911", "C 0.000 0.000 13.135", "Ta 2.184 0.437 13.095", "Ta 0.000 0.000 15.399", "C 2.184 0.437 15.348", "Ta 2.184 0.437 17.547", "C 0.000 0.000 17.561", "Ta 0.000 0.000 19.706", "Ta 2.184 0.436 21.368", "Ta 4.367 0.873 22.937"]}}, "run_times": ["r²SCAN+rVV10 relaxation of a clean slab (16 atoms): 367 s on 16 vCPUs (Intel Xeon).", "r²SCAN+rVV10 relaxation of whole layers, with the search for lower states, in the DFT code, 8 runs (17 to 19 atoms): 147 to 587 s each on 16 vCPUs (AMD EPYC).", "r²SCAN+rVV10 relaxation of whole layers from a shifted start, with no symmetry, in the DFT code, 7 runs (17 to 19 atoms): 87 to 223 s each on 16 vCPUs (AMD EPYC, Intel Xeon).", "PBEsol relaxation of a clean slab (16 atoms): 26 s on 16 vCPUs (Intel Xeon).", "PBEsol relaxation of whole layers, with the search for lower states, in the DFT code, 3 runs (17 to 19 atoms): 86 to 251 s each on 16 vCPUs (AMD EPYC, Intel Xeon).", "PBEsol relaxation of whole layers from a shifted start, with no symmetry, in the DFT code, 3 runs (17 to 19 atoms): 97 to 106 s each on 16 vCPUs (AMD EPYC, Intel Xeon).", "rev-vdW-DF2 relaxation of a clean slab (16 atoms): 38 s on 16 vCPUs (Intel Xeon).", "rev-vdW-DF2 relaxation of whole layers, with the search for lower states, in the DFT code, 3 runs (17 to 19 atoms): 172 to 318 s each on 16 vCPUs (AMD EPYC, Intel Xeon).", "rev-vdW-DF2 relaxation of whole layers from a shifted start, with no symmetry, in the DFT code, 3 runs (17 to 19 atoms): 74 to 287 s each on 16 vCPUs (AMD EPYC, Intel Xeon).", "RPBE relaxation of a clean slab (16 atoms): 18 s on 16 vCPUs (AMD EPYC).", "RPBE relaxation of whole layers, with the search for lower states, in the DFT code, 3 runs (17 to 19 atoms): 95 to 185 s each on 16 vCPUs (AMD EPYC).", "RPBE relaxation of whole layers from a shifted start, with no symmetry, in the DFT code, 3 runs (17 to 19 atoms): 129 to 134 s each on 16 vCPUs (AMD EPYC, Intel Xeon).", "r²SCAN+rVV10 single point of a clean slab, with the search for lower states, in the DFT code (16 atoms): 154 s on 16 vCPUs (AMD EPYC).", "r²SCAN+rVV10 states of a free atom in the DFT code (1 atoms): 49 s on 8 vCPUs (AMD EPYC).", "r²SCAN+rVV10 relaxation of a bulk metal in the DFT code (1 atoms): 12 s on 8 vCPUs (AMD EPYC).", "PBEsol single point of a clean slab, with the search for lower states, in the DFT code (16 atoms): 288 s on 16 vCPUs (Intel Xeon).", "PBEsol states of a free atom in the DFT code (1 atoms): 16 s on 8 vCPUs (AMD EPYC).", "PBEsol relaxation of a bulk metal in the DFT code (1 atoms): 8 s on 8 vCPUs (AMD EPYC).", "rev-vdW-DF2 single point of a clean slab, with the search for lower states, in the DFT code (16 atoms): 115 s on 16 vCPUs (AMD EPYC).", "rev-vdW-DF2 states of a free atom in the DFT code (1 atoms): 31 s on 8 vCPUs (AMD EPYC).", "rev-vdW-DF2 relaxation of a bulk metal in the DFT code (1 atoms): 11 s on 8 vCPUs (AMD EPYC).", "RPBE single point of a clean slab, with the search for lower states, in the DFT code (16 atoms): 131 s on 16 vCPUs (AMD EPYC).", "RPBE states of a free atom in the DFT code (1 atoms): 17 s on 8 vCPUs (AMD EPYC).", "RPBE relaxation of a bulk metal in the DFT code (1 atoms): 9 s on 8 vCPUs (AMD EPYC)."]}